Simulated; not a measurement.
{"formula": "Sn(AsO4)F", "space_group": "Pnma", "property": "band gap", "method": {"name": "HSE06, without phonons or spin–orbit coupling, but for the values that name the coupling", "program": "dft"}, "notes": ["The change that spin–orbit coupling makes to the gap is from HSE06 made self-consistent with it."], "structure": {"cell": {"a": 7.867, "b": 6.596, "c": 7.503}, "sites": [["Sn", "4c", 0.1234, 0.25, 0.2479], ["As", "4c", 0.3732, 0.25, 0.8711], ["O", "4c", 0.0532, 0.25, 0.5062], ["O", "4c", 0.1934, 0.25, 0.9911], ["O", "8d", 0.1262, 0.5519, 0.2312], ["F", "4c", 0.3732, 0.25, 0.3324]], "relaxed_in": "r²SCAN", "starting_structure": "a guess, made by putting other elements into another crystal's structure, and relaxing or resizing it with learned potentials"}, "values": {"band_gap_eV": 4.16, "gap_type": "direct", "valence_top_at": "Γ", "conduction_bottom_at": "Γ", "least_direct_gap_eV": 4.16, "band_gap_with_spin_orbit_eV": 4.16, "least_direct_gap_with_spin_orbit_eV": 4.16}, "ground_state": {"method": "r²SCAN", "program": "dft", "energy_above_hull_meV_per_atom": 0, "band_gap_eV": 3.0, "band_gap_with_spin_orbit_eV": 3.01, "magnetic_order": "none"}, "notes_on_the_results": {"on_the_method": {"known_error": "In our tests on crystals other than halides to which it gave 4 to 6 eV, HSE06 missed 14 measured band gaps by 0.4 eV on average, nearly always too narrow, and 28 edges of absorption by as much, either way."}}, "run_times": {"this_property": ["HSE06 single point with band energies (28 atoms, 3×3×3 k-mesh, bands at 8 k-points): 60 s on 16 vCPUs (AMD EPYC).", "HSE06 single point (28 atoms, 3×3×3 k-mesh): 29 s on 16 vCPUs (AMD EPYC).", "HSE06+SOC single point (28 atoms, 3×3×3 k-mesh): 2.5 min on 32 vCPUs (AMD EPYC).", "Together these used 1.7 vCPU-hours."]}}